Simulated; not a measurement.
{"property": "binding of a point defect to a dislocation", "host": "Nb", "host_structure": "bcc", "dislocation": "1/2⟨111⟩ edge dislocation", "burgers_vector": "1/2⟨111⟩, 2.83 Å long", "line": "⟨112⟩", "glide_plane": "{110}", "defect": "Ag in place of Nb", "series": ["Substitutes for Nb, and its vacancy, at the 1/2⟨111⟩ edge dislocation in Nb, by defect", "Ag in place of Nb at the dislocations of Nb, by dislocation", "Substitutional Ag at the 1/2⟨111⟩ edge dislocation in bcc elements, by host"], "definition": "The defect's energy in the perfect crystal less that at its best place found at the core, each over the same cell without it, so that a positive value means attraction. The defect is defined by the atoms added and removed, and may take any shape.", "cell": "A periodic cell of 414 atoms, 8.0 Å long along the line, has two straight dislocations of opposite sign. Each lies 20 Å from the nearest other, and the cell was strained to cancel its mean normal stresses across the line, which leaves shear stresses of up to 0.2 GPa. One dislocation takes the defect.", "method": "Plane-wave PAW DFT in our DFT code, at 0 K, with no vibrations or spin–orbit coupling. Every run has a cutoff of 330 eV (the middle of its fade, and below the program's default for many elements) and Gaussian smearing of 0.25 eV. PBEsol relaxed the structures, at its own lattice. The values in r²SCAN and RPBE are single points on those, scaled to each one's own volume. Each supercell's energy follows our DFT code's search for lower electronic states, magnetic ones included. The reference is a perfect supercell of 216 atoms with the same length along the line. Forces are under 0.02 eV/Å, with the atoms over 11 Å across the line from the defect held, on a 1×1×2 k-mesh that is shifted by a quarter step. Half-shifted meshes of 2×2×8 and 3×3×8 in the two cells, run from the same moments with no new search, change PBEsol's binding by +0.05 eV, which is added to each method's value. They also decide between places within 0.08 eV.", "search": "At the core the learned potential PET-MAD made 47 relaxations, from unlike sites and from random leaps. DFT relaxed 6 structures: the lowest of those and some sites picked for their strain or bonding. The perfect crystal was searched likewise, with 1 in DFT.", "known_errors": "This kind of calculation narrowly missed its check against measurements. r²SCAN gave 9 of 13 bindings within a factor of 1.5 (median error 18%), while H in Al, N in Fe, O in Ta and Ag in Al were 36 to 70% too weak. Differences between like cases had 13 of 16 signs right, but a median error of 53%, where 50% was allowed. That covers only the hosts Al, Fe, Ni, Cu, Ag, Ta and W. In a test with embedded-atom potentials, this cell bound a vacancy 8% more strongly in W and 2% more strongly in Fe than a cell over twice as wide. In 5 DFT repeats, a line at least half as long again changed the binding by 0.015 eV (3%) on average. In 11 random cases, a search twice as wide and from another seed changed none by over 0.03 eV (3%). On nine bindings in Al, Cu, Mo and W, eight of them in smaller cells, r²SCAN in VASP differed by 0.012 eV (2%) on average, and by at most 0.035 eV (9%). On 27 in Al, Nb and Ta it differed by 0.029 eV (4%) on average, and most for Fe, whose moments differed too: by 0.12 eV (14%) in Ta, and by 0.23 eV in Nb, where our DFT code found no binding. In 58 tests of r²SCAN, PBEsol and RPBE on small cells, these settings gave forces within 0.5% of those at 600 eV with the default cores.", "binding_energy_eV": {"PBEsol": 0.07, "r²SCAN": 0.06, "RPBE": 0.05}, "agreement": "All find attraction. They span 0.02 eV, or 33% of their mean size.", "by_place": {"about": "PBEsol's binding at each unlike place that it relaxed, on the relaxations' mesh, plus the finer meshes' change of the best place's binding. So the other rows can be 0.1 eV off.", "columns": ["x from the core's middle (Å)", "y", "the clean site's volume (% over the crystal's)", "nearest atoms", "binding (eV)"], "rows": [[-0.1, -0.8, -3.1, "12 Nb at 2.63–3.16 Å", 0.07], [0.8, -0.8, -3.5, "12 Nb at 2.63–3.19 Å", 0.05], [-1.0, -0.8, -3.5, "12 Nb at 2.63–3.20 Å", 0.04], [-1.9, -0.7, -3.3, "12 Nb at 2.64–3.26 Å", -0.02], [0.4, 1.8, 12.2, "13 Nb at 2.80–3.44 Å", -0.03], [13.4, 0.0, 0.1, "14 Nb at 2.87–3.28 Å", -0.04, "between the dislocations"]]}, "structures_in_PBEsol": {"about": "Of the main states. Atoms are given in Å from the guest, with z along the line, and at the core y normal to {110}. The crystal's nearest neighbours are 2.83 Å apart. A Löwdin charge depends on its basis, and suits only a comparison of the two places.", "clean_core": {"atoms_unlike_the_crystal's_by_common_neighbour_analysis_in_8.02_ang_of_line": {"other": 13}}, "at_the_core": {"ang_from_the_core's_middle": 0.8, "side": "the extra half-plane's (compressed)", "clean_site's_Voronoi_volume_percent_over_the_crystal's": -3.1, "nearest_atoms": "12 Nb at 2.63–3.16 Å", "ang_off_its_site": 0.13, "host_atoms_that_moved_over_0.3_bonds": 0, "Lowdin_charge_e": 0.61, "moment_added_to_the_cell_muB": 0.0, "atoms": ["Ag 0.00 0.00 0.00", "Nb 2.62 0.26 0.12", "Nb -2.62 0.29 -0.10", "Nb 0.90 -2.29 -1.35", "Nb -0.91 -2.28 1.36", "Nb -0.85 0.12 -2.78", "Nb 0.86 0.11 2.78", "Nb 0.54 2.55 1.36", "Nb -0.58 2.55 -1.35", "Nb 1.69 0.16 -2.49", "Nb -1.68 0.18 2.50", "Nb -1.82 -2.20 -1.32", "Nb 1.82 -2.22 1.34", "Nb 2.74 2.68 -1.27", "Nb -2.76 2.71 1.29"]}, "in_the_perfect_crystal": {"nearest_atoms": "14 Nb at 2.87–3.26 Å", "ang_off_its_site": 0.0, "host_atoms_that_moved_over_0.3_bonds": 0, "Lowdin_charge_e": 0.6, "moment_added_to_the_cell_muB": 0.0, "atoms": ["Ag 0.00 0.00 0.00", "Nb 0.96 -2.35 -1.35", "Nb -0.96 2.35 1.35", "Nb -2.88 0.00 0.00", "Nb 2.88 0.00 0.00", "Nb 0.96 2.35 -1.35", "Nb -0.96 -2.35 1.35", "Nb -0.96 0.00 -2.72", "Nb 0.96 0.00 2.72", "Nb 1.88 0.00 -2.63", "Nb -1.88 0.00 2.63", "Nb -1.88 2.30 -1.33", "Nb -1.88 -2.30 -1.33", "Nb 1.88 -2.30 1.33", "Nb 1.88 2.30 1.33"]}}, "run_times": ["PBEsol relaxation of the host alone in the dipole's cell, with a search for lower electronic states, in our DFT code (414 atoms): 116 s on one H200.", "a search of a defect's sites and shapes, with the learned potential PET-MAD, 2 runs (216 to 414 atoms): 62 to 129 s each on 16 vCPUs (AMD EPYC).", "PBEsol relaxation of the defect in the dipole's cell, with a search for lower electronic states, in our DFT code, 6 runs (414 atoms): 83 to 98 s each on one H100.", "PBEsol single point of the host alone in the dipole's cell, on a finer mesh, in our DFT code (414 atoms): 38 s on one H200.", "PBEsol single point of the defect in the dipole's cell, on a finer mesh, in our DFT code, 3 runs (414 atoms): 35 to 38 s each on one H100.", "r²SCAN single point of the defect in the dipole's cell, with a search for lower electronic states, in our DFT code (414 atoms): 137 s on one H100.", "r²SCAN single point of the host alone in the dipole's cell, with a search for lower electronic states, in our DFT code (414 atoms): 129 s on one H200.", "RPBE single point of the defect in the dipole's cell, with a search for lower electronic states, in our DFT code (414 atoms): 81 s on one H100.", "RPBE single point of the host alone in the dipole's cell, with a search for lower electronic states, in our DFT code (414 atoms): 71 s on one H200.", "PBEsol relaxation of the host alone in the perfect supercell, with a search for lower electronic states, in our DFT code (216 atoms): 700 s on 16 vCPUs (AMD EPYC).", "PBEsol relaxation of the defect in the perfect supercell, with a search for lower electronic states, in our DFT code (216 atoms): 33 s on one H100.", "PBEsol single point of the host alone in the perfect supercell, on a finer mesh, in our DFT code (216 atoms): 21 s on one H100.", "PBEsol single point of the defect in the perfect supercell, on a finer mesh, in our DFT code (216 atoms): 22 s on one H100.", "r²SCAN single point of the defect in the perfect supercell, with a search for lower electronic states, in our DFT code (216 atoms): 42 s on one H100.", "r²SCAN single point of the host alone in the perfect supercell, with a search for lower electronic states, in our DFT code (216 atoms): 1,502 s on 16 vCPUs (AMD EPYC).", "RPBE single point of the defect in the perfect supercell, with a search for lower electronic states, in our DFT code (216 atoms): 31 s on one H100.", "RPBE single point of the host alone in the perfect supercell, with a search for lower electronic states, in our DFT code (216 atoms): 779 s on 16 vCPUs (AMD EPYC)."]}